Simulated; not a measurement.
{"material": "amorphous Si₈₄Ta₁₆ oxide", "family": "silicate, aluminate and oxynitride glasses", "design": {"Al": 0, "Mg": 0, "Sr": 0, "La": 0, "Y": 0, "Sc": 0, "Ta": 16, "Ti": 0, "nitrogen": 0}, "nominal_atomic_percent": {"Si": 27.27, "Ta": 5.2, "O": 67.53}, "method": "One small cell of this glass, which a learned potential quenched from the melt. r²SCAN in the DFT code relaxed the atoms without spin, in a cell whose volume the potential had set, and HSE06 was run on the result. A gap lies between a cell's highest filled and lowest empty levels at Γ, so tail and defect states count. The formation energy is from the elements' crystals and O₂ and N₂ molecules, with no correction. The quench is many orders of magnitude faster than any real melt's, and the glass has no hydrogen or pores, so a deposited film may be denser or lighter. This composition may crystallise or unmix when it is really melted.", "check_against_measurements": "None of these values has been checked against measurements.", "atoms_in_the_cell": {"O": 54, "Si": 22, "Ta": 4}, "shows_crystalline_order": false, "formation_energy_ev_per_atom": -2.903, "r2scan_gap_ev": 3.784, "hse06_gap_ev": 4.977, "relaxation": {"converged": true, "steps": 8, "energy_change_ev": -0.189, "largest_force_left_ev_per_angstrom": 0.04}, "structure_from_the_learned_potential": {"cubic_cell_side_angstrom": 10.783, "positions_angstrom": {"O": [[0.76, 6.488, 3.162], [10.178, 8.209, 9.709], [1.185, 5.686, 8.935], [5.982, 8.082, 9.322], [4.34, 6.698, 7.496], [10.223, 6.902, 7.417], [8.084, 10.133, 2.659], [8.861, 6.455, 2.873], [9.206, 3.335, 7.4], [3.438, 5.899, 2.718], [6.763, 9.776, 0.425], [6.14, 2.084, 4.172], [6.899, 5.086, 7.695], [1.695, 5.773, 0.758], [6.751, 2.646, 8.155], [7.462, 5.858, 0.815], [10.541, 8.156, 1.505], [3.774, 0.69, 6.285], [8.236, 6.589, 9.176], [3.373, 2.455, 3.973], [4.163, 6.911, 4.931], [7.865, 9.814, 5.321], [4.358, 10.515, 3.501], [9.492, 10.274, 0.426], [3.853, 9.902, 9.648], [6.067, 6.526, 2.977], [1.954, 6.74, 6.566], [7.394, 4.273, 3.047], [5.172, 4.559, 4.388], [1.833, 1.046, 9.996], [0.806, 3.512, 10.418], [1.336, 9.478, 10.588], [5.064, 1.209, 10.303], [9.892, 0.334, 4.247], [6.195, 10.013, 7.538], [9.823, 8.526, 3.992], [0.493, 4.658, 6.56], [0.963, 2.545, 8.007], [3.296, 8.919, 6.254], [3.254, 2.325, 1.369], [9.996, 5.55, 10.76], [1.904, 10.271, 7.964], [1.201, 1.477, 3.165], [1.631, 4.012, 2.702], [7.397, 3.696, 5.64], [6.789, 7.696, 6.524], [8.609, 8.919, 7.762], [7.305, 0.57, 9.346], [8.098, 3.892, 10.03], [3.23, 3.084, 9.588], [0.163, 2.28, 5.545], [1.452, 10.724, 5.388], [7.761, 1.45, 0.905], [5.511, 3.452, 0.15]], "Si": [[7.596, 3.651, 7.24], [1.685, 2.544, 9.454], [0.74, 5.138, 10.404], [10.195, 7.388, 2.885], [1.88, 5.582, 2.369], [8.013, 10.615, 1.088], [2.344, 2.565, 2.721], [8.441, 5.423, 10.395], [2.28, 10.324, 9.562], [3.415, 7.324, 6.283], [0.514, 1.016, 4.587], [10.585, 9.091, 0.198], [0.793, 6.001, 7.378], [10.746, 3.169, 6.876], [7.366, 9.233, 6.742], [2.588, 10.346, 6.495], [4.183, 2.513, 0.024], [4.709, 5.986, 3.729], [7.441, 5.801, 2.441], [8.894, 9.876, 4.043], [6.538, 3.663, 4.29], [9.322, 7.68, 8.493]], "Ta": [[6.942, 2.315, 10.115], [5.828, 10.096, 9.515], [4.537, 1.107, 4.55], [6.139, 6.771, 8.002]]}}, "structure_relaxed_by_dft": {"cubic_cell_side_angstrom": 10.783, "positions_angstrom": {"O": [[0.739, 6.454, 3.14], [10.205, 8.188, 9.668], [1.198, 5.674, 8.927], [6.021, 8.085, 9.278], [4.331, 6.728, 7.466], [10.202, 6.847, 7.406], [8.109, 10.121, 2.65], [8.825, 6.489, 2.889], [9.272, 3.408, 7.42], [3.418, 5.82, 2.746], [6.732, 9.758, 0.433], [6.143, 2.127, 4.209], [6.904, 5.076, 7.68], [1.707, 5.767, 0.749], [6.828, 2.631, 8.136], [7.468, 5.876, 0.82], [10.502, 8.112, 1.467], [3.726, 0.744, 6.404], [8.23, 6.563, 9.174], [3.332, 2.521, 3.995], [4.128, 6.944, 4.901], [7.876, 9.758, 5.303], [4.368, 10.649, 3.669], [9.458, 10.23, 0.385], [3.831, 9.889, 9.641], [6.034, 6.536, 2.961], [1.928, 6.81, 6.57], [7.384, 4.299, 3.046], [5.211, 4.601, 4.447], [1.855, 1.049, 9.996], [0.82, 3.51, 10.399], [1.319, 9.491, 10.608], [5.093, 1.205, 10.262], [9.88, 0.337, 4.277], [6.18, 9.988, 7.503], [9.87, 8.534, 3.968], [0.582, 4.66, 6.525], [1.01, 2.55, 7.987], [3.311, 8.966, 6.244], [3.257, 2.304, 1.372], [10.008, 5.537, 10.761], [1.852, 10.229, 7.982], [1.196, 1.451, 3.161], [1.586, 3.976, 2.652], [7.481, 3.726, 5.636], [6.78, 7.654, 6.503], [8.588, 8.881, 7.759], [7.233, 0.534, 9.322], [8.098, 3.882, 10.058], [3.254, 3.085, 9.592], [0.163, 2.297, 5.536], [1.454, 10.754, 5.407], [7.732, 1.411, 0.866], [5.52, 3.425, 0.165]], "Si": [[7.654, 3.671, 7.241], [1.712, 2.55, 9.443], [0.749, 5.132, 10.397], [10.188, 7.375, 2.867], [1.863, 5.547, 2.357], [8.004, 10.586, 1.081], [2.329, 2.544, 2.715], [8.442, 5.412, 10.404], [2.263, 10.317, 9.566], [3.401, 7.371, 6.268], [0.512, 1.02, 4.594], [10.573, 9.069, 0.178], [0.803, 6.002, 7.378], [0.013, 3.19, 6.866], [7.358, 9.211, 6.731], [2.57, 10.375, 6.532], [4.187, 2.497, 0.025], [4.697, 5.982, 3.74], [7.419, 5.818, 2.441], [8.916, 9.862, 4.032], [6.568, 3.686, 4.313], [9.316, 7.643, 8.488]], "Ta": [[6.925, 2.296, 10.099], [5.818, 10.076, 9.527], [4.508, 1.237, 4.693], [6.121, 6.764, 7.977]]}}, "run_times": ["a learned potential's quench at 7 K/ps in LAMMPS, 4 melts to a run, 4 runs (397 to 401 atoms): 3,185 to 3,726 s each on 4 vCPUs (AMD EPYC).", "a learned potential's quench of 6 small cells in LAMMPS (80 atoms): 226 s on 4 vCPUs (AMD EPYC).", "r²SCAN relaxation, 6 runs (80 atoms): 30 to 103 s each on 16 vCPUs (Intel Xeon).", "r²SCAN single point, 6 runs (80 atoms): 4 to 10 s each on 16 vCPUs (AMD EPYC, Intel Xeon).", "HSE06 single point, 6 runs (80 atoms): 16 to 52 s each on 16 vCPUs (AMD EPYC, Intel Xeon)."]}